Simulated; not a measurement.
{"material": "Pnma Ni₃B(001) on R-3m NaHoS₂(0001)", "family": "metals on semiconductors and insulators", "design": {"substrate": "NaHoS2", "film": "Ni3B", "fit": 1}, "method": "One abrupt interface between two stoichiometric slabs in vacuum, at 0 K, with the film strained to the substrate. Indices are on the axes of each space group's standard setting. Each crystal was relaxed beforehand in r²SCAN+rVV10 in VASP. The learned potential PET-MAD ranked its faces and endings, and with D3 chose the arrangement, and but for magnetic metals and some other magnets set the film's thinning and inner displacements and each slab's far face, which DFT holds as they are. r²SCAN+rVV10 in our DFT code (PAW, 480 eV, dipole correction) relaxed up to 6 Å on each side of the interface, and the same atoms of each slab alone, for up to three pairs of endings. The values are those of the pair with the highest work of separation less the cost of its two cuts, which is the potential's less what the bare slabs gain in DFT. Band edges are those of the unstrained bulk crystals in HSE06, plus any spin–orbit shift from r²SCAN in VASP, lined up by the atoms' potentials in each slab's middle, and followed to the interface along any field there.", "check_against_measurements": {"summary": "The barriers were compared with published measurements on 249 pairs, whatever face was measured and with a pair's two barriers related by its measured gap, and were 0.45 eV off for electrons and 0.53 for holes (root mean square), with the largest misses on wide gaps. Their differences between two substrates under one metal beat predicting none, though for electrons only narrowly without the gaps of over 5 eV, but those between two metals on one substrate didn't: they were 0.44 eV off against 0.38, though 70% of those measured at 0.2 eV or more had the right sign. The works were compared with those of 62 pairs, mostly from liquid drops on ceramics or glass and then raised by 28% (the median by which the solid metals' calculated surface energies exceed their liquids' measured surface tensions), and were 0.76 J/m² too high on average, most of all on nitrides, SiC and diamond, and their differences were worse than predicting none (1.04 against 0.54 J/m²). The dipole is unchecked. Where two metals' barriers were calculated to differ by 0.65 eV or more, the measured difference was typically a third of that, so a ranking of metals is the calculation's, and may not hold in real contacts. The 25 electron barriers that were calculated at 0.6 eV or less, with 1.5 eV or more for holes, were 0.5 eV too low on average. About a fifth of the library was added after this comparison: most of its magnets, ordered alloys and semimetals, every crystal of over 24 atoms, and those with Pr, Nd or a noble gas. Eleven electron barriers with those metals, seven of them Cr's, were then 0.77 eV off, or 0.43 without Cr on BN, which was 2.2 eV too low. Three more were stopped unfinished.", "properties": {"electron barrier": {"bar": "missed, with an error in a change of substrate of 0.63 eV, against a bar of 0.40 and 1.31 for predicting no change", "least_change_taken_as_resolved": "0.65 eV"}, "hole barrier": {"bar": "missed, with an error in a change of substrate of 0.80 eV, against a bar of 0.40 and 1.71 for predicting no change", "least_change_taken_as_resolved": "0.8 eV"}}, "failed": {"a barrier's change between two metals on one substrate": "an error of 0.44 eV, against a bar of 0.40 and 0.38 for predicting no change", "work of separation": "an error in a change of 1.04 J/m², against a bar of 0.45 and 0.54 for predicting no change"}}, "known_limit": "Against measurements of liquid metals on crystals with a gap, this method's works of separation did worse than predicting no change. They are those of ideal, clean faces, and can be many times the measured ones, above all on diamond, SiC and nitrides. Where our DFT code holds a lanthanide's 4f shell in the core, it uses pslibrary's PAW files with an added f projector. That projector was set by agreement with VASP, so a repeat in VASP isn't wholly independent.", "warnings": ["The 4f electrons of Ho are held in the core, as for a trivalent atom, by pslibrary's PAW files with an added f projector that was set by agreement with VASP.", "Nothing tests how far the two crystals would react in time, or whether this interface could be grown. Other faces, endings or oxygen contents can give very different values."], "caution": "Some of these results are doubtful; see the notes after them.", "substrate": {"formula": "NaHoS2", "space_group": "R-3m", "lattice_lengths_A": [3.932, 3.932, 19.651], "face": "(0001)", "cells_in_the_ending": 2, "outer_planes_before_relaxing": "Na, S₂ at 1.8 Å", "on_the_relaxed_bare_face": "each element's outermost atom lies at a depth of 0.0 Å for Na, 1.4 Å for S and 2.9 Å for Ho", "hse06_gap_eV": 3.11, "r2scan_rvv10_gap_without_spin_orbit_coupling_eV": 2.61, "spin_orbit_coupling_included": true, "bare_ionisation_energy_eV": 3.69, "bare_electron_affinity_eV": 0.58}, "film": {"formula": "Ni3B", "space_group": "Pnma", "lattice_lengths_A": [5.139, 6.54, 4.328], "face": "(001)", "cells_in_the_ending": 1, "outer_planes_before_relaxing": "Ni₃, B at 0.4 Å, NiB at 1.1 Å, Ni₂ at 1.3 Å", "on_the_relaxed_bare_face": "each element's outermost atom lies at a depth of 0.0 Å for Ni and 0.3 Å for B", "note": "The lattice lengths are the unstrained crystal's, and the bare levels the strained film's.", "bare_work_function_eV": 4.85}, "fit": "3 cells of Ni₃B(001) on 8 of NaHoS₂(0001), with [010] along [1-100], in 107.1 Å² and 240 atoms; the film is strained by +4.2% and +2.0% in the plane and −3.1% along its normal", "values": {"electron_barrier_eV": 0.55, "hole_barrier_eV": 2.56, "work_of_separation_J_per_m2": 0.94, "shortest_distance_across_A": 2.23, "interface_dipole_eV": 3.72}, "standard_errors": {}, "definitions": {"electron_barrier_eV": "The substrate's conduction edge less the Fermi level.", "hole_barrier_eV": "The Fermi level less the substrate's valence edge.", "work_of_separation_J_per_m2": "The energy to part the interface into two relaxed slabs, with the film still strained.", "shortest_distance_across_A": "The shortest distance between an atom of the substrate and one of the film.", "interface_dipole_eV": "How far joining raises the film's levels against the substrate's, from where a common vacuum level puts them."}, "search": ["the learned potential PET-MAD, with D3's dispersion, relaxed 30 placings of 3 pairs of endings, and has a work of separation of 1.16 J/m² for this one", "NaHoS₂(0001) is made neutral by a partly filled outer plane, and ends, before relaxing and in 2 cells of its face, in Na, S₂ at 1.8 Å", "Ni₃B ends, before relaxing and in one cell of its face, in Ni₃, B at 0.4 Å, NiB at 1.1 Å, Ni₂ at 1.3 Å", "the potential has no spin, and was given Y in place of Ho"], "other_endings": ["in the same DFT with Ni₃B ending in NiB, Ni₂ at 0.4 Å, Ni₃ at 1.3 Å, B at 1.6 Å, which ranks 0.15 J/m² behind: electron barrier 2.20 eV, hole barrier 0.91 eV, dipole +2.31 eV and work of separation 0.53 J/m², with a bare work function of 5.09 eV for Ni₃B and B–Na nearest across (its joined cell's furthest atom, of Na, moved 0.59 Å)", "in the same DFT with Ni₃B ending in B, NiB at 0.7 Å, Ni₂ at 0.9 Å, Ni₃ at 1.8 Å, which ranks 0.21 J/m² behind: electron barrier 1.53 eV, hole barrier 1.59 eV, dipole +2.91 eV and work of separation 0.72 J/m², with a bare work function of 5.02 eV for Ni₃B and Ni–S nearest across (its joined cell's furthest atom, of B, moved 1.84 Å; less sure, for a rearranged joined cell and a rearranged bare slab)"], "bonding": "shortest distance across 2.23 Å (Ni–S, the film's atom first); contacts within 1.17 times their covalent radii and 0.7 Å of both atoms' shortest: Ni–S 8.4 per nm² at 2.23–2.44 Å, Ni–Na 15.9 per nm² at 2.47–3.07 Å, B–Na 3.7 per nm² at 2.60–2.85 Å", "structure": {"cell_A": [[-5.899, -3.406, 0.0], [7.865, -13.622, 0.0], [0.0, 0.0, 44.8]], "symbols": "Na S S Ho Ho S S Na Na S S Ho Ho S S Na Na S S Ho Ho S S Na Na S S Ho Ho S S Na Na S S Ho Ho S S Na Na S S Ho Ho S S Na Na S S Ho Ho S S Na Na S S Ho Ho S S Na Na S S Ho Ho S S Na Na S S Ho Ho S S Na Na S S Ho Ho S S Na Na S S Ho Ho S S Na Ni Ni Ni B B Ni Ni Ni Ni Ni Ni B B Ni Ni Ni Ni Ni Ni B B Ni Ni Ni Ni Ni Ni B B Ni Ni Ni Ni Ni Ni B B Ni Ni Ni Ni Ni Ni B B Ni Ni Ni Ni Ni Ni B B Ni Ni Ni Ni Ni Ni B B Ni Ni Ni Ni Ni Ni B B Ni Ni Ni Ni Ni Ni B B Ni Ni Ni Ni Ni Ni B B Ni Ni Ni Ni Ni Ni B B Ni Ni Ni Ni Ni Ni B B Ni Ni Ni Ni Ni Ni B B Ni Ni Ni Ni Ni Ni B B Ni Ni Ni Ni Ni Ni B B Ni Ni Ni Ni Ni Ni B B Ni Ni Ni Ni Ni Ni B B Ni Ni Ni", "substrate_atoms": 96, "positions_from_the_learned_potential_A": [[1.94, -10.23, 6.64], [0.0, -11.35, 8.06], [3.92, -11.36, 8.0], [3.95, -9.07, 9.53], [1.94, -12.5, 9.58], [1.99, -10.2, 11.07], [5.88, -10.23, 11.08], [3.93, -11.35, 12.86], [0.0, -11.35, 12.86], [1.97, -12.49, 14.62], [3.93, -9.08, 14.62], [0.0, -13.62, 16.13], [1.97, -10.22, 16.13], [3.93, -11.35, 17.64], [-0.0, -11.35, 17.64], [3.93, -9.08, 19.41], [1.97, -12.49, 19.41], [1.97, -10.19, 21.06], [5.9, -10.24, 21.01], [-0.02, -11.41, 22.49], [3.95, -11.33, 22.53], [3.97, -9.18, 24.26], [1.92, -12.4, 23.93], [1.83, -10.28, 25.74], [-0.03, -6.83, 6.64], [-1.96, -7.94, 8.06], [1.96, -7.95, 8.0], [1.98, -5.67, 9.53], [-0.02, -9.09, 9.58], [0.02, -6.8, 11.07], [3.91, -6.82, 11.08], [1.97, -7.95, 12.86], [-1.97, -7.95, 12.86], [0.0, -9.08, 14.62], [1.97, -5.68, 14.62], [3.93, -6.81, 16.13], [0.0, -6.81, 16.13], [1.97, -7.95, 17.64], [-1.97, -7.95, 17.64], [1.97, -5.68, 19.41], [0.0, -9.08, 19.41], [-0.03, -6.7, 21.38], [3.84, -6.79, 21.14], [-1.98, -8.01, 22.76], [1.96, -8.02, 22.69], [2.1, -5.92, 24.49], [-0.02, -9.31, 24.0], [0.04, -7.4, 25.52], [-1.99, -3.42, 6.64], [-3.93, -4.54, 8.06], [-0.01, -4.55, 8.0], [0.02, -2.26, 9.53], [-1.99, -5.69, 9.58], [-1.95, -3.39, 11.07], [1.94, -3.42, 11.08], [0.0, -4.54, 12.86], [-3.93, -4.54, 12.86], [-1.97, -5.68, 14.62], [0.0, -2.27, 14.62], [1.97, -3.41, 16.13], [-1.97, -3.41, 16.13], [-0.0, -4.54, 17.64], [-3.93, -4.54, 17.64], [0.0, -2.27, 19.41], [-1.97, -5.68, 19.41], [-1.93, -3.46, 21.54], [1.88, -3.39, 21.48], [-4.0, -4.5, 22.95], [0.03, -4.54, 23.11], [-0.06, -2.04, 24.57], [-1.98, -5.85, 24.52], [-2.19, -3.24, 25.5], [3.9, -13.64, 6.64], [1.97, -14.75, 8.06], [5.89, -14.76, 8.0], [5.92, -12.48, 9.53], [3.91, -15.9, 9.58], [3.95, -13.61, 11.07], [7.84, -13.63, 11.08], [5.9, -14.76, 12.86], [1.97, -14.76, 12.86], [3.93, -15.89, 14.62], [5.9, -12.49, 14.62], [-5.9, -3.41, 16.13], [3.93, -13.62, 16.13], [-1.97, -1.14, 17.64], [1.97, -14.76, 17.64], [5.9, -12.49, 19.41], [-3.93, -2.27, 19.41], [4.03, -13.65, 21.13], [-5.83, -3.46, 21.25], [1.99, -14.69, 22.59], [5.92, -14.67, 22.83], [6.0, -12.31, 24.12], [3.76, -15.63, 24.41], [3.89, -12.62, 25.51], [-2.27, -3.25, 38.16], [-4.37, -4.46, 38.16], [0.33, -3.38, 38.03], [-1.47, -7.06, 37.83], [-0.59, -1.79, 37.42], [-2.39, -5.48, 37.11], [0.15, -5.66, 37.11], [2.4, -4.37, 37.11], [-1.13, -3.4, 36.16], [1.08, -2.12, 36.16], [-3.71, -3.18, 36.03], [0.76, -4.11, 35.93], [-2.78, -4.8, 35.22], [1.67, -5.7, 35.04], [-0.91, -5.48, 34.93], [-3.13, -6.76, 34.94], [-2.22, -3.22, 34.08], [-4.43, -4.49, 34.09], [0.39, -3.47, 34.04], [-1.48, -7.05, 33.79], [-0.54, -1.86, 33.17], [-2.41, -5.44, 32.93], [0.21, -5.7, 32.84], [2.41, -4.43, 32.84], [-1.1, -3.43, 32.02], [1.1, -2.16, 32.02], [-3.72, -3.17, 31.93], [0.77, -4.13, 31.69], [-2.83, -4.79, 31.06], [1.7, -5.73, 30.81], [-0.89, -5.45, 30.8], [-3.15, -6.78, 30.77], [-2.27, -3.14, 29.98], [-4.52, -4.42, 29.92], [0.34, -3.38, 29.88], [-1.46, -7.03, 29.75], [-0.47, -1.69, 28.88], [-2.4, -5.41, 28.95], [0.16, -5.62, 28.63], [2.31, -4.36, 28.59], [-1.13, -3.36, 27.93], [1.15, -2.25, 27.79], [-3.65, -3.33, 27.84], [0.63, -4.12, 27.36], [-2.95, -5.01, 27.19], [1.64, -5.62, 26.62], [-1.09, -5.35, 26.62], [-3.12, -6.76, 26.35], [0.35, -7.79, 38.16], [-1.75, -9.0, 38.16], [2.96, -7.92, 38.03], [1.15, -11.6, 37.83], [2.03, -6.33, 37.42], [0.23, -10.02, 37.11], [2.78, -10.2, 37.11], [5.03, -8.92, 37.11], [1.5, -7.94, 36.16], [3.7, -6.66, 36.16], [-1.09, -7.72, 36.03], [3.38, -8.65, 35.93], [-0.16, -9.34, 35.22], [4.3, -10.25, 35.04], [1.71, -10.02, 34.93], [-0.51, -11.3, 34.94], [0.4, -7.76, 34.08], [-1.81, -9.03, 34.09], [3.01, -8.01, 34.04], [1.14, -11.6, 33.79], [2.08, -6.4, 33.17], [0.21, -9.98, 32.93], [2.83, -10.24, 32.84], [5.03, -8.97, 32.84], [1.52, -7.97, 32.02], [3.72, -6.7, 32.02], [-1.1, -7.71, 31.93], [3.39, -8.67, 31.69], [-0.14, -9.33, 31.05], [4.33, -10.28, 30.85], [1.78, -10.03, 30.74], [-0.5, -11.32, 30.77], [0.41, -7.72, 29.91], [-1.82, -8.98, 29.93], [3.0, -7.98, 29.78], [1.13, -11.67, 29.65], [1.97, -6.39, 28.95], [0.31, -10.01, 28.91], [2.81, -10.23, 28.45], [5.01, -9.05, 28.68], [1.46, -8.03, 27.77], [3.59, -6.46, 27.77], [-1.26, -7.52, 27.86], [3.42, -8.47, 27.55], [-0.39, -9.13, 27.4], [4.48, -9.71, 26.42], [-0.47, -10.99, 26.84], [3.15, -7.66, 25.7], [2.97, -12.33, 38.16], [0.88, -13.54, 38.16], [5.58, -12.46, 38.03], [-4.09, -2.52, 37.83], [4.65, -10.88, 37.42], [2.85, -14.56, 37.11], [5.4, -14.74, 37.11], [7.65, -13.46, 37.11], [4.12, -12.48, 36.16], [6.32, -11.2, 36.16], [1.53, -12.26, 36.03], [6.0, -13.19, 35.93], [2.47, -13.88, 35.22], [-0.95, -1.16, 35.04], [4.33, -14.56, 34.93], [2.12, -15.84, 34.94], [3.02, -12.3, 34.08], [0.81, -13.57, 34.09], [5.63, -12.55, 34.04], [-4.1, -2.51, 33.79], [4.7, -10.94, 33.17], [2.83, -14.52, 32.93], [5.46, -14.78, 32.84], [7.65, -13.51, 32.84], [4.15, -12.51, 32.02], [6.34, -11.24, 32.02], [1.52, -12.25, 31.93], [6.01, -13.21, 31.69], [2.49, -13.86, 31.07], [-0.94, -1.18, 30.78], [4.38, -14.56, 30.73], [2.12, -15.84, 30.74], [3.0, -12.22, 29.95], [0.82, -13.62, 29.94], [5.66, -12.55, 29.83], [-4.12, -2.49, 29.61], [4.57, -11.02, 29.01], [2.83, -14.49, 28.85], [5.45, -14.78, 28.47], [7.67, -13.32, 28.45], [4.13, -12.7, 27.93], [6.11, -11.19, 27.71], [1.48, -12.39, 27.8], [5.99, -13.19, 27.36], [2.06, -14.18, 27.11], [-0.75, -1.19, 26.63], [3.72, -15.01, 26.61], [1.4, -15.8, 26.02]], "relaxed_positions_A": [[1.94, -10.23, 6.64], [0.0, -11.35, 8.06], [3.92, -11.36, 8.0], [3.95, -9.07, 9.53], [1.94, -12.5, 9.58], [1.99, -10.2, 11.07], [5.88, -10.23, 11.08], [3.93, -11.35, 12.86], [0.0, -11.35, 12.86], [1.97, -12.49, 14.62], [3.93, -9.08, 14.62], [0.0, -13.62, 16.13], [1.97, -10.22, 16.13], [3.93, -11.35, 17.64], [0.0, -11.35, 17.64], [3.93, -9.08, 19.41], [1.97, -12.49, 19.41], [1.98, -10.18, 21.05], [5.91, -10.23, 21.0], [-0.01, -11.41, 22.49], [3.95, -11.32, 22.52], [4.0, -9.18, 24.23], [1.94, -12.41, 23.9], [1.84, -10.3, 25.7], [-0.03, -6.83, 6.64], [-1.96, -7.94, 8.06], [1.96, -7.95, 8.0], [1.98, -5.67, 9.53], [-0.02, -9.09, 9.58], [0.02, -6.8, 11.07], [3.91, -6.82, 11.08], [1.97, -7.95, 12.86], [-1.97, -7.95, 12.86], [0.0, -9.08, 14.62], [1.97, -5.68, 14.62], [3.93, -6.81, 16.13], [0.0, -6.81, 16.13], [1.97, -7.95, 17.64], [-1.97, -7.95, 17.64], [1.97, -5.68, 19.41], [0.0, -9.08, 19.41], [-0.02, -6.71, 21.35], [3.86, -6.79, 21.13], [-1.97, -8.0, 22.73], [1.99, -8.01, 22.68], [2.12, -5.89, 24.45], [-0.0, -9.28, 23.94], [0.05, -7.37, 25.48], [-1.99, -3.42, 6.64], [-3.93, -4.54, 8.06], [-0.01, -4.55, 8.0], [0.02, -2.26, 9.53], [-1.99, -5.69, 9.58], [-1.95, -3.39, 11.07], [1.94, -3.42, 11.08], [0.0, -4.54, 12.86], [-3.93, -4.54, 12.86], [-1.97, -5.68, 14.62], [0.0, -2.27, 14.62], [1.97, -3.41, 16.13], [-1.97, -3.41, 16.13], [0.0, -4.54, 17.64], [-3.93, -4.54, 17.64], [0.0, -2.27, 19.41], [-1.97, -5.68, 19.41], [-1.93, -3.46, 21.48], [1.89, -3.39, 21.45], [-4.0, -4.5, 22.9], [0.03, -4.54, 23.08], [-0.07, -2.04, 24.47], [-1.99, -5.81, 24.47], [-2.16, -3.21, 25.5], [3.9, -13.64, 6.64], [1.97, -14.75, 8.06], [5.89, -14.76, 8.0], [5.92, -12.48, 9.53], [3.91, -15.9, 9.58], [3.95, -13.61, 11.07], [7.84, -13.63, 11.08], [5.9, -14.76, 12.86], [1.97, -14.76, 12.86], [3.93, -15.89, 14.62], [5.9, -12.49, 14.62], [-5.9, -3.41, 16.13], [3.93, -13.62, 16.13], [-1.97, -1.14, 17.64], [1.97, -14.76, 17.64], [5.9, -12.49, 19.41], [-3.93, -2.27, 19.41], [4.02, -13.63, 21.1], [-5.83, -3.45, 21.22], [1.99, -14.69, 22.57], [5.92, -14.69, 22.75], [5.99, -12.33, 24.04], [3.79, -15.64, 24.34], [3.94, -12.85, 25.45], [-2.28, -3.24, 38.14], [-4.38, -4.46, 38.15], [0.32, -3.37, 38.01], [-1.48, -7.06, 37.82], [-0.6, -1.79, 37.41], [-2.4, -5.47, 37.1], [0.14, -5.66, 37.1], [2.39, -4.37, 37.1], [-1.14, -3.4, 36.15], [1.07, -2.12, 36.15], [-3.72, -3.17, 36.02], [0.75, -4.1, 35.92], [-2.79, -4.79, 35.21], [1.66, -5.7, 35.03], [-0.92, -5.47, 34.92], [-3.14, -6.75, 34.93], [-2.23, -3.21, 34.07], [-4.44, -4.49, 34.08], [0.38, -3.46, 34.03], [-1.49, -7.05, 33.78], [-0.55, -1.85, 33.16], [-2.42, -5.44, 32.92], [0.2, -5.7, 32.83], [2.4, -4.42, 32.83], [-1.11, -3.42, 32.01], [1.09, -2.15, 32.01], [-3.73, -3.17, 31.92], [0.76, -4.13, 31.68], [-2.83, -4.77, 31.05], [1.69, -5.73, 30.8], [-0.9, -5.45, 30.78], [-3.16, -6.76, 30.76], [-2.28, -3.13, 29.97], [-4.53, -4.41, 29.92], [0.34, -3.37, 29.87], [-1.48, -7.03, 29.73], [-0.5, -1.68, 28.85], [-2.41, -5.41, 28.92], [0.15, -5.62, 28.61], [2.32, -4.37, 28.59], [-1.1, -3.37, 27.93], [1.16, -2.26, 27.8], [-3.6, -3.39, 27.85], [0.65, -4.13, 27.32], [-2.97, -5.06, 27.14], [1.68, -5.64, 26.61], [-1.11, -5.37, 26.6], [-3.12, -6.8, 26.32], [0.34, -7.79, 38.14], [-1.76, -9.0, 38.15], [2.95, -7.91, 38.01], [1.14, -11.6, 37.82], [2.02, -6.33, 37.41], [0.22, -10.01, 37.1], [2.77, -10.2, 37.1], [5.02, -8.91, 37.1], [1.49, -7.94, 36.15], [3.69, -6.66, 36.15], [-1.1, -7.72, 36.02], [3.37, -8.64, 35.92], [-0.17, -9.34, 35.21], [4.29, -10.24, 35.03], [1.7, -10.01, 34.92], [-0.52, -11.29, 34.93], [0.39, -7.75, 34.07], [-1.82, -9.03, 34.08], [3.0, -8.0, 34.03], [1.13, -11.59, 33.78], [2.07, -6.4, 33.16], [0.2, -9.98, 32.92], [2.82, -10.24, 32.83], [5.02, -8.96, 32.83], [1.51, -7.97, 32.01], [3.71, -6.69, 32.01], [-1.11, -7.71, 31.92], [3.38, -8.67, 31.68], [-0.15, -9.32, 31.03], [4.33, -10.28, 30.85], [1.76, -10.02, 30.72], [-0.51, -11.31, 30.76], [0.39, -7.7, 29.91], [-1.85, -8.97, 29.94], [2.98, -7.98, 29.77], [1.12, -11.63, 29.62], [1.96, -6.39, 28.92], [0.24, -9.98, 28.9], [2.77, -10.25, 28.44], [4.98, -9.05, 28.68], [1.45, -8.06, 27.75], [3.62, -6.5, 27.8], [-1.23, -7.56, 27.84], [3.41, -8.5, 27.5], [-0.37, -9.17, 27.31], [4.49, -9.76, 26.41], [-0.46, -11.03, 26.83], [3.16, -7.66, 25.66], [2.96, -12.33, 38.14], [0.87, -13.54, 38.15], [5.57, -12.45, 38.01], [-4.1, -2.52, 37.82], [4.64, -10.87, 37.41], [2.84, -14.55, 37.1], [5.39, -14.74, 37.1], [7.64, -13.45, 37.1], [4.11, -12.48, 36.15], [6.31, -11.2, 36.15], [1.52, -12.26, 36.02], [5.99, -13.18, 35.92], [2.46, -13.88, 35.21], [-0.96, -1.16, 35.03], [4.32, -14.56, 34.92], [2.11, -15.83, 34.93], [3.01, -12.29, 34.07], [0.8, -13.57, 34.08], [5.62, -12.54, 34.03], [-4.11, -2.51, 33.78], [4.69, -10.94, 33.16], [2.82, -14.52, 32.92], [5.45, -14.78, 32.83], [7.64, -13.51, 32.83], [4.13, -12.51, 32.01], [6.33, -11.24, 32.01], [1.51, -12.25, 31.92], [6.0, -13.21, 31.68], [2.47, -13.85, 31.06], [-0.94, -1.17, 30.76], [4.36, -14.55, 30.71], [2.11, -15.83, 30.73], [2.99, -12.21, 29.94], [0.79, -13.59, 29.94], [5.65, -12.56, 29.81], [-4.13, -2.46, 29.58], [4.53, -11.02, 29.01], [2.81, -14.45, 28.84], [5.4, -14.81, 28.43], [7.7, -13.31, 28.44], [4.11, -12.69, 27.91], [6.09, -11.18, 27.73], [1.45, -12.39, 27.78], [5.98, -13.19, 27.39], [2.01, -14.17, 27.08], [-0.72, -1.17, 26.65], [3.56, -15.18, 26.6], [1.29, -15.79, 25.98]], "largest_force_eV_per_A": 0.04}, "notes_on_the_results": {"warnings": ["NaHoS₂'s bare levels, and so the dipole, are those of its partly filled plane, and may be far from a real surface's. So may the line-up, where the crystals hardly bond.", "The joined cell has rearranged, moving an atom of Ni in Ni₃B by 2.4 Å, and another search could end elsewhere."]}, "run_times": ["structure search with the learned potential PET-MAD and D3 (240 atoms): 622 s on 16 vCPUs (AMD EPYC).", "r²SCAN+rVV10 potentials and edges of a bulk crystal in our DFT code (4 atoms): 4 s on 16 vCPUs (AMD EPYC).", "HSE06 band edges of a bulk crystal in our DFT code (4 atoms): 23 s on 16 vCPUs (Intel Xeon).", "r²SCAN+rVV10 relaxation of a slab in our DFT code, 7 runs (96 to 240 atoms): 147 to 3,306 s each on 16 vCPUs (AMD EPYC, Intel Xeon).", "r²SCAN+rVV10 single point of a slab in our DFT code, 3 runs (240 atoms): 493 to 597 s each on 60 vCPUs (Intel Xeon).", "r²SCAN+rVV10 single point of a slab in our DFT code, 4 runs (96 to 144 atoms): 118 to 460 s each on 16 vCPUs (AMD EPYC, Intel Xeon)."]}